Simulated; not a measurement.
{"formula": "BaAgSbSe3", "space_group": "C2/c", "property": "orbital make-up of the electronic states", "method": {"name": "r²SCAN+rVV10, with Löwdin's projections of the states", "program": "our DFT code", "known_error": "In our tests on 61 crystals, our DFT code and VASP agreed within 0.05 eV on a centre and 1 point on a share nine times in ten, but another choice of orbitals often changes a share by 10 to 60% of itself, and typically moves a centre by 0.1 eV, or by 0.3 for an early metal's d and 0.7 for a metal's p."}, "notes": ["Our DFT code projects the states on free atoms' orbitals, made orthogonal by Löwdin's method, and our own script averages over energy, so counts and shares are approximate.", "A shell's centre is the mean energy of the middle 80% of its filled states, over all its element's atoms, and its marks are the means around their 10% and 90% points. Its count includes its share of the bonds, so a formally empty shell has one too.", "Energies are from the valence-band top, and states are counted down to −12 eV, or −17 for Ba 5p, Sb 5s, Sb 5p and Se 4p. A shell may have gaps between its marks, so its centre is a mean and needn't be a level. Weight in a distant band can pull a mark far out, and the centre too.", "The shares of the highest filled and the lowest empty state are means over any states that are degenerate with them. Those within 0.3 eV can differ, since a flatter band nearby can outweigh that state.", "The rest of the states lies in shells that aren't named, such as most elements' outer s, or in no orbital, as between the atoms. Most metals' empty p shells aren't projected on, so their neighbours' counts and shares take in part of that weight.", "The empty d shell of Ba is projected on for the shares, and not for the counts.", "The d shell of Ba is wide enough to take in part of the neighbours' states, so its weight in the filled states can be too high.", "These states are calculated without spin–orbit coupling, which would split Ba 5p, Sb 5p and Se 4p.", "The remaining notes are on the crystal's structure and ground state.", "r²SCAN+rVV10 puts Cu's and Ag's filled d levels too high, so such a compound's gap is typically 0.6 to 1.1 eV too narrow, and can close."], "structure": {"cell": {"a": 9.806, "b": 8.183, "c": 17.863, "beta": 101.87}, "sites": [["Ag", "4e", 0, 0.0575, 0.25], ["Ag", "4e", 0, 0.6952, 0.25], ["Ba", "8f", 0.1725, 0.3762, 0.1102], ["Sb", "8f", 0.1735, 0.1509, 0.5782], ["Se", "8f", 0.0216, 0.041, 0.3969], ["Se", "8f", 0.1325, 0.4382, 0.9169], ["Se", "8f", 0.2392, 0.2758, 0.716]], "relaxed_in": "r²SCAN+rVV10", "starting_structure": "a guess, made by putting other elements into another crystal's structure, and relaxing or resizing it with learned potentials"}, "values": {"filled_shells": {"Ag 4d": {"electrons_per_atom": 9.8, "centre_eV": -3.65, "lower_mark_eV": -4.6, "upper_mark_eV": -2.2}, "Ba 5p": {"electrons_per_atom": 6.0, "centre_eV": -12.92, "lower_mark_eV": -13.6, "upper_mark_eV": -12.2}, "Sb 5s": {"electrons_per_atom": 1.8, "centre_eV": -8.97, "lower_mark_eV": -13.7, "upper_mark_eV": -2.7}, "Sb 5p": {"electrons_per_atom": 2.7, "centre_eV": null, "lower_mark_eV": null, "upper_mark_eV": -1.4}, "Se 4p": {"electrons_per_atom": 4.9, "centre_eV": -2.48, "lower_mark_eV": -5.1, "upper_mark_eV": -0.9}}, "shares_within_0.3_eV_of_the_valence_band_top_percent": {"Se 4p": 63, "Ag 4d": 20, "Sb 5p": 5, "Sb 5s": 2, "Ba 5d": 2, "the rest": 7}, "shares_within_0.3_eV_of_the_conduction_band_bottom_percent": {"Sb 5p": 34, "Se 4p": 30, "Ba 5d": 15, "Sb 5s": 7, "Ag 4d": 1, "the rest": 13}, "shares_of_the_highest_filled_state_percent": {"Se 4p": 63, "Ag 4d": 19, "Sb 5p": 7, "Sb 5s": 4, "Ba 5d": 2, "the rest": 5}, "shares_of_the_lowest_empty_state_percent": {"Sb 5p": 33, "Se 4p": 30, "Ba 5d": 16, "Sb 5s": 5, "Ag 4d": 2, "the rest": 13}}, "ground_state": {"method": "r²SCAN+rVV10", "program": "our DFT code", "energy_above_hull_meV_per_atom": 6, "magnetic_order": "none"}, "notes_on_the_results": {"notes": ["Part of Sb 5p lies far down, among the s bands, which pull its lower mark down to −10.9 eV, and can pull its centre too, which comes out at −4.02 eV, so neither is given as a value.", "The highest energy at which Ba 5p holds most of the states is −12.68 eV, with no empty range between that and the next filled states."]}, "run_times": {"this_property": ["Our DFT code, r²SCAN+rVV10 single point with density of states, 2 runs (24 atoms, 48 k-points, 324-point k-mesh for the density of states): 1.8 to 2.0 min each on 16 vCPUs (AMD EPYC).", "Of these, the runs added for the analysis of the shells (methods run: r²SCAN+rVV10) used 32 vCPU-minutes.", "Of these, the runs added for the analysis of the band edges (methods run: r²SCAN+rVV10) used 29 vCPU-minutes.", "A calculation may also rest on runs that weren't added for it."]}}